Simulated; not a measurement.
{"series": "Pairs of Ga on a site of Si with a defect between the sites in silicon, at the charge 0", "what_changes": "the partner", "about": "These values are gathered from the members' own records, and the series may have further members that aren't given here. A pair of members is compared in the methods that have both. The methods disagree on it if two put it in opposite orders, each by more than any stated margin, and it's otherwise too close to tell if one is within that margin. Signs are counted likewise. A percentage is null where the mean size is within the margin. Agreement between methods doesn't show that they're right.", "quantities": [{"quantity": "the relaxation volume, in Å³", "methods_and_checks": ["Plane-wave PAW DFT, from supercells' stresses, with each method on its own lattice. Against measurements, and as a share of their mean size, HSE06 missed the volumes of 12 dopants in Si, Ge, GaAs and diamond by 20% on average, the pressure shifts of 16 levels in Si, Ge, GaAs and InP by 19%, and the traceless dipoles of 6 defects in Si and diamond by 26%, with every clear sign right. Most of those levels' shifts are largely the band's own. No other host was checked, and so no oxide or nitride."], "members": [{"member": "an interstitial C", "HSE06": 11.0, "DD-r²SCAN": 10.9, "r²SCAN": 10.8}, {"member": "an interstitial Co", "HSE06": 6.8, "DD-r²SCAN": 5.5, "r²SCAN": 4.6}, {"member": "an interstitial Cr", "HSE06": 11.3, "DD-r²SCAN": 10.3, "r²SCAN": 9.5}, {"member": "an interstitial Cu", "HSE06": 8.8, "DD-r²SCAN": 7.6, "r²SCAN": 7.4}, {"member": "an interstitial F", "HSE06": 17.0, "DD-r²SCAN": 16.4, "r²SCAN": 16.3}, {"member": "an interstitial Fe", "HSE06": 7.9, "DD-r²SCAN": 6.6, "r²SCAN": 5.6}, {"member": "an interstitial H", "HSE06": 11.7, "DD-r²SCAN": 11.3, "r²SCAN": 11.4}, {"member": "an interstitial Li", "HSE06": 8.8, "DD-r²SCAN": 8.4, "r²SCAN": 8.5}, {"member": "an interstitial Mn", "HSE06": 9.7, "DD-r²SCAN": 8.5, "r²SCAN": 7.6}, {"member": "an interstitial Na", "HSE06": 17.2, "DD-r²SCAN": 16.8, "r²SCAN": 17.0}, {"member": "an interstitial Ni", "HSE06": 10.4, "DD-r²SCAN": 9.1, "r²SCAN": 8.8}], "agreement": {"margin": 0.7, "all methods": {"on_each_member's_sign": {"agree": 11, "disagree": 0}, "on_each_pair's_order": {"agree": 44, "disagree": 1, "too_close_to_tell": 10}}, "DD-r²SCAN against HSE06": {"on_each_member's_sign": {"agree": 11, "disagree": 0}, "on_each_pair's_order": {"agree": 46, "disagree": 0, "too_close_to_tell": 9}, "mean_difference": -0.836, "mean_absolute_difference_as_percent_of_the_mean_size": 7.6, "mean_absolute_difference_in_changes_between_members_as_percent_of_their_mean_size": 14.0}, "r²SCAN against HSE06": {"on_each_member's_sign": {"agree": 11, "disagree": 0}, "on_each_pair's_order": {"agree": 44, "disagree": 1, "too_close_to_tell": 10}, "mean_difference": -1.19, "mean_absolute_difference_as_percent_of_the_mean_size": 10.9, "mean_absolute_difference_in_changes_between_members_as_percent_of_their_mean_size": 26.9}}}]}